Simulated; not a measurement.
{"property": "nucleation of a metal on a surface: a small cluster, flat against heaped", "metal": "Ru", "atoms": 5, "substrate": "bare WC(0001), ending in W", "series": ["Ru clusters on bare WC(0001), ending in W, by the number of atoms", "Clusters of 5 atoms on bare WC(0001), ending in W, by the metal", "Clusters of 5 Ru atoms, by the substrate"], "slab": "The slab was cut from the bulk crystal, with 7 atomic layers, and W outermost on both sides. The lowest 3 are held at the bulk's places. Its cell has 84 atoms.", "method": "Plane-wave PAW DFT, with a dipole correction, a 3×3 k-mesh and 0.15 eV of Gaussian smearing, from which the energies are extrapolated to none. r²SCAN+rVV10 (cutoff 450 eV) chose the structures. RPBE (420 eV) and PBEsol (420 eV) relaxed those again wherever they give a value, with no wider search. All are on r²SCAN+rVV10's lattice. In the DFT code each final energy had a search for lower electronic states with collinear spins, which doesn't try every magnetic order. There is no spin–orbit, zero-point or thermal term, and no vibrations were calculated. The free atom is in each method's lowest state, which needn't be the real atom's.", "search": "The learned potentials PET-MAD-S v1.6.0 and PET-OMat-S v1.0.0 (with D3) and a third one relaxed 470 random, grown and altered starts, and any that split or came within 4.3 Å of its periodic image was dropped. r²SCAN+rVV10 at 450 eV on a 2×2 k-mesh shifted off Γ began to relax 22 of their low structures, and went on with 3, of which 3 had the full settings. A potential also chose some of the relaxations' steps, but every structure here ends on DFT's own forces (at most 0.06 eV/Å, or 0.08 in the other relaxed methods).", "definitions": "A cluster is heaped if an atom sits on top of others, or stands over 1.2 Å above one and clearly further from the slab, so an upright one counts. Any other is called flat, and can be tilted, puckered or even three-dimensional. Either may be a saddle. One under which a bond of the slab has parted counts apart, as reacted. Reactions, alloying and defects weren't searched for. But for their difference, the energies are of the lower of flat and heaped, and a positive binding is a gain.", "known_errors": "This method missed our own marks against measurements. In r²SCAN+rVV10, dimers' binding on metals had a median error of 47% (0.09 eV; always guessing the measured median gives 34%), too strong in 6 of 14, with the right sign in 10 of 11 changes over 0.1 eV. Lone atoms' binding, nearly all on metals, had a median error of 26% (0.53 eV; always guessing the measured median gives 15%), too strong in 21 of 26, with the right sign in 48 of 62 changes over 0.1 eV. Whether the flat cluster of six is the lower gave the observed wetting in 50 of 59 pairs, and wrongly said 'wets' in 9 and 'does not wet' in 0, while guessing that metals alone are wetted gets 50. No nitride, silica or passivated face was among these. A search of twice the effort from another seed, on 25 random pairs of this sort, ended over 0.1 eV lower for 8 of 129 structures and as much higher for 1 (by at most 1.2 eV, or 11% of that one's binding against free atoms). It found 6 forms that the first hadn't, and missed 3. With a denser mesh (and a metal one layer thicker) or a wider sheet, the binding per atom of 12 clusters of four against free atoms moved by at most 0.09 eV (2%). Heaped less flat moved by at most 0.11 eV (10% of its mean size), but for one case whose new search missed the lowest heap, by 2.0 eV.", "doubts": ["Some of these results are doubtful; see the notes after them."], "energies_eV": {"heaped less flat, for the whole cluster (positive if flat is lower)": {"r²SCAN+rVV10": 2.7, "RPBE": 2.57, "PBEsol": 2.91}, "binding per atom, against lone adatoms": {"r²SCAN+rVV10": 0.35, "RPBE": 0.23, "PBEsol": 0.35}, "binding of the last atom, against a lone adatom": {"r²SCAN+rVV10": 0.77, "RPBE": 0.6, "PBEsol": 0.8}, "energy per atom over the bulk metal": {"r²SCAN+rVV10": 0.35, "RPBE": 0.2, "PBEsol": 0.39}, "binding per atom, against free atoms": {"r²SCAN+rVV10": 6.32, "RPBE": 5.77, "PBEsol": 7.37}, "binding against two clusters, of 3 and 2 atoms": {"r²SCAN+rVV10": 0.82, "RPBE": 0.59, "PBEsol": 0.88}}, "agreement_on_the_sign": {"heaped less flat, for the whole cluster (positive if flat is lower)": "all 3 methods agree", "binding per atom, against lone adatoms": "all 3 methods agree"}, "structures_in_r²SCAN+rVV10": {"surface_cell_ang": [[10.07, 0.0], [-5.04, 8.72]], "flat": {"shape": "planar", "raised_atoms": 0, "distances_between_neighbours_ang": [2.61, 2.61, 2.67, 2.67, 2.74, 2.74, 2.86], "each_atom's_nearest_in_the_slab_ang": ["W 2.52, W 2.53, W 2.60", "W 2.52, W 2.53, W 2.60", "W 2.52, W 2.57, W 2.57", "W 2.48, W 2.50, W 2.71", "W 2.48, W 2.50, W 2.71"], "heights_over_the_clean_slab's_highest_atom_but_H_ang": [1.93, 1.93, 1.94, 1.96, 1.96], "largest_move_of_a_slab_atom_but_H_ang": 0.05, "bader_charge_e": -2.24, "atoms'_Hirshfeld_moments_muB": [0.0, 0.0, 0.0, 0.2, -0.2], "moment_of_the_cell_muB": 0.0, "work_function_eV": 3.98, "binding_within_the_cluster_lifted_off_and_frozen_eV": 11.4, "binding_of_that_frozen_cluster_to_the_slab_eV": 20.19, "distance_to_its_periodic_image_ang": 5.4, "atoms_from_its_middle_ang": ["Ru 1.93 -0.49 -0.01", "Ru -0.55 -1.92 -0.01", "Ru -0.47 0.82 0.00", "Ru -2.77 -0.54 0.01", "Ru 1.86 2.13 0.01"], "nearest_slab_atoms_ang": ["W 0.30 2.36 -1.91", "W -2.20 0.92 -1.91", "W 2.86 0.89 -1.91", "W -2.20 -2.04 -1.91", "W 0.32 -0.56 -1.96", "W 2.85 -2.00 -1.91", "W 0.30 -3.47 -1.91", "W 2.83 3.78 -1.91", "W -4.69 -0.56 -1.91", "C 2.01 -0.56 -3.33", "C -0.52 -2.02 -3.33", "C -3.04 -0.56 -3.31", "C 2.01 2.35 -3.31", "C -0.52 0.91 -3.35"]}, "heaped": {"shape": "three-dimensional", "raised_atoms": 1, "distances_between_neighbours_ang": [2.54, 2.54, 2.56, 2.56, 2.58, 2.58, 2.63, 2.63], "each_atom's_nearest_in_the_slab_ang": ["W 2.48, W 2.59, W 2.79", "W 4.10", "W 2.38, W 2.67", "W 2.48, W 2.59, W 2.79", "W 2.38, W 2.67"], "heights_over_the_clean_slab's_highest_atom_but_H_ang": [2.0, 3.79, 2.01, 2.0, 2.01], "largest_move_of_a_slab_atom_but_H_ang": 0.07, "bader_charge_e": -1.49, "atoms'_Hirshfeld_moments_muB": [0.5, 2.0, 0.2, 0.5, 0.2], "moment_of_the_cell_muB": 3.3, "work_function_eV": 4.07, "binding_within_the_cluster_lifted_off_and_frozen_eV": 13.36, "binding_of_that_frozen_cluster_to_the_slab_eV": 15.54, "distance_to_its_periodic_image_ang": 6.6, "atoms_from_its_middle_ang": ["Ru 0.45 1.78 -0.36", "Ru 0.01 -0.02 1.43", "Ru 1.76 -0.49 -0.35", "Ru -1.77 0.50 -0.36", "Ru -0.46 -1.78 -0.35"], "nearest_slab_atoms_ang": ["W 1.36 0.67 -2.38", "W -1.26 -0.84 -2.38", "W -1.22 2.11 -2.32", "W 1.30 -2.25 -2.31", "W 1.30 3.57 -2.33", "W -3.74 0.66 -2.33", "W -1.22 -3.73 -2.33", "W 3.84 -0.80 -2.33"]}}, "lone_adatom": {"binding_against_the_free_atom_eV": {"r²SCAN+rVV10": 5.97, "RPBE": 5.54, "PBEsol": 7.02}, "in_r²SCAN+rVV10": {"each_atom's_nearest_in_the_slab_ang": ["W 2.47, W 2.47, W 2.47"], "heights_over_the_clean_slab's_highest_atom_but_H_ang": [1.83], "largest_move_of_a_slab_atom_but_H_ang": 0.05, "bader_charge_e": -0.6, "atoms'_Hirshfeld_moments_muB": [0.7], "moment_of_the_cell_muB": 0.8, "work_function_eV": 4.53}}, "free_atom's_unpaired_electrons": {"r²SCAN+rVV10": 4.0, "RPBE": 4.0, "PBEsol": 4.0}, "bulk_metal_cohesive_energy_eV": {"r²SCAN+rVV10": 6.67, "RPBE": 5.98, "PBEsol": 7.77}, "clean_slab_in_r²SCAN+rVV10": {"work_function_eV": 5.18}, "other_runs": "Those of the lone adatom, the clean slab and the other references are in this pair's record of two atoms, and each smaller cluster's in its own.", "notes_on_the_results": {"doubts": ["With 4 Ru a learned potential gave a lower structure that came too near its periodic image, such as an endless chain, so a larger cell may hold a lower and longer shape."]}, "run_times": ["relaxations with a learned potential, and not DFT, 5 runs (89 atoms): 1 to 18 s each on one shared H100.", "search for a cluster's structures on the learned potential PET-MAD-S v1.6.0 (89 atoms): 424 s on 8 vCPUs (AMD EPYC).", "search for a cluster's structures on the learned potential PET-OMat-S v1.0.0 (89 atoms): 502 s on 8 vCPUs (AMD EPYC).", "r²SCAN+rVV10 points of a first look at a cluster, in the DFT code, 12 runs (89 atoms): 144 to 866 s each on 8 vCPUs (AMD EPYC, Intel Xeon).", "r²SCAN+rVV10 points of a first look at a cluster (first steps chosen on PET-OMat-S v1.0.0, corrected to them), in the DFT code, 4 runs (89 atoms): 347 to 716 s each on 8 vCPUs (AMD EPYC, Intel Xeon).", "r²SCAN+rVV10 points of a first look at a cluster (first steps chosen on PET-MAD-S v1.6.0, corrected to them), in the DFT code, 6 runs (89 atoms): 343 to 706 s each on 8 vCPUs (AMD EPYC, Intel Xeon).", "r²SCAN+rVV10 points that relax a cluster (first steps chosen on PET-MAD-S v1.6.0, corrected to them), in the DFT code (89 atoms): 57 s on 8 vCPUs (AMD EPYC).", "r²SCAN+rVV10 points that relax a cluster, with the search for lower states (first steps chosen on PET-MAD-S v1.6.0, corrected to them), in the DFT code (89 atoms): 1,522 s on 16 vCPUs (Intel Xeon).", "r²SCAN+rVV10 points that relax a cluster, with the search for lower states (first steps chosen on PET-OMat-S v1.0.0, corrected to them), in the DFT code (89 atoms): 1,105 s on 16 vCPUs (AMD EPYC).", "r²SCAN+rVV10 points that relax a cluster, with the search for lower states, in the DFT code (89 atoms): 423 s on 16 vCPUs (AMD EPYC).", "RPBE points that relax a cluster, with the search for lower states (first steps chosen on PET-OMat-S v1.0.0, corrected to them), in the DFT code (89 atoms): 614 s on 16 vCPUs (Intel Xeon).", "PBEsol points that relax a cluster, with the search for lower states (first steps chosen on PET-OMat-S v1.0.0, corrected to them), in the DFT code (89 atoms): 493 s on 16 vCPUs (Intel Xeon).", "r²SCAN+rVV10 single points of a cluster lifted off its slab, with the search for lower states, in the DFT code, 2 runs (5 atoms): 300 to 571 s each on 8 vCPUs (AMD EPYC, Intel Xeon).", "RPBE points that relax a cluster, with the search for lower states, in the DFT code (89 atoms): 594 s on 16 vCPUs (AMD EPYC).", "PBEsol points that relax a cluster, with the search for lower states, in the DFT code (89 atoms): 342 s on 16 vCPUs (Intel Xeon)."]}